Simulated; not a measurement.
{"formula": "Ag2V2O7", "space_group": "C2/c", "property": "Bader charges", "method": {"name": "r²SCAN, with Bader's analysis of the density", "program": "our DFT code", "known_error": "In our tests on over 100 crystals, our DFT code's and VASP's mean charges of an element differed by 0.01 e in the median, and by about 0.3 e at most, in perchlorates, where our DFT code's match a calculation with all the electrons."}, "notes": ["Sites are numbered by element in the order of the structure's list, and are given only where an element's atoms differ by 0.05 e or more.", "A Bader charge is not an oxidation state: in a salt it's usually smaller, and in an alloy it also counts how the atoms share the space.", "Our own script averages the atoms' charges, and gives any maximum of the density on a bond between two like atoms of a non-metal or metalloid to those atoms.", "The remaining notes are on the crystal's structure and ground state.", "r²SCAN can choose the wrong magnetic order, or give one to a crystal that really has none."], "caution": "The crystal's structure or ground state is in some doubt; see the notes after the results.", "structure": {"cell": {"a": 8.242, "b": 8.695, "c": 10.373, "beta": 113.68}, "sites": [["Ag", "8f", 0.2042, 0.0612, 0.4887], ["V", "8f", 0.214, 0.2753, 0.7827], ["O", "4e", 0, 0.65, 0.25], ["O", "8f", 0.1344, 0.1038, 0.1061], ["O", "8f", 0.2345, 0.1014, 0.8523], ["O", "8f", 0.2409, 0.2558, 0.6241]], "relaxed_in": "r²SCAN", "starting_structure": "a guess, made by putting other elements into another crystal's structure, and relaxing or resizing it with learned potentials"}, "values": {"mean_charges_e": {"Ag": 1.13, "V": 2.26, "O": -0.97}, "charges_of_unlike_sites_e": {"O1": -1.08, "O2": -0.96, "O3": -0.93, "O4": -0.97}, "mean_basin_volumes_Å3": {"Ag": 18.1, "V": 7.8, "O": 16.7}}, "ground_state": {"method": "r²SCAN", "program": "our DFT code", "energy_above_hull_meV_per_atom": 53, "magnetic_order": "antiferromagnetic"}, "notes_on_the_results": {"notes": ["The remaining notes are on the crystal's structure and ground state.", "Without a U, the gap in r²SCAN of a compound with moments on an open d shell can be several times too narrow."]}, "run_times": {"this_property": ["Our DFT code, r²SCAN single point with Bader charges (22 atoms, 120 k-points, spin-polarised): 52 s on 16 vCPUs (AMD EPYC)."]}}